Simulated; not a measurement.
{"formula": "Cs2InI5", "space_group": "I4mm", "property": "effective masses", "method": {"name": "r²SCAN+rVV10 without spin–orbit coupling or phonons, as the bare bands' conductivity masses, averaged over each edge's carriers at 300 K", "program": "The DFT code and BoltzTraP2 26.3.1", "known_error": "In our tests against HSE06 with spin–orbit coupling, r²SCAN's mean masses were 8% off for the electrons of 12 semiconductors and 13% off for the holes of nine, which were mostly too light."}, "notes": ["A carrier's mass is the harmonic mean over directions.", "The distance to the next band is the least at one k-point, among the states within 0.1 eV of the edge.", "Spin–orbit coupling on its heavy atoms can change the masses markedly.", "Coordinates of k are in the reciprocal axes of the conventional cell.", "The remaining notes are on the crystal's structure and ground state.", "The gap of a halide in r²SCAN+rVV10 is typically 25 to 35% too narrow, by our tests.", "With spin–orbit coupling a gap in r²SCAN+rVV10 is usually too narrow, so it needn't be nearer the real one than the gap without."], "values": {"electron_mass_mₑ": 0.45, "electron_masses_by_direction_mₑ": {"in the ab plane": 0.39, "along c": 0.64}, "electron_density_of_states_mass_mₑ": 0.43, "effective_density_of_conduction_states_at_300_K_per_cm3": 7.2e+18, "conduction_bottom_at": "Γ", "distance_to_the_next_conduction_band_eV": 2.0, "hole_mass_mₑ": 1.8, "hole_masses_by_direction_mₑ": {"in the ab plane": 1.4, "along c": 3.1}, "hole_density_of_states_mass_mₑ": 4.3, "effective_density_of_valence_states_at_300_K_per_cm3": 2.2e+20, "valence_top_at": "near k = (0.29, 0, 0)", "distance_to_the_next_valence_band_eV": 0.03}, "structure": {"cell": {"a": 8.573, "c": 10.824}, "sites": [["Cs", "4b", 0, 0.5, 0], ["In", "2a", 0, 0, 0.203], ["I", "2a", 0, 0, 0.95], ["I", "8c", 0.2328, 0.2328, 0.2542]], "relaxed_in": "r²SCAN+rVV10", "starting_structure": "a guess, made by putting other elements into a known structure and scaling its cell"}, "ground_state": {"method": "r²SCAN+rVV10", "program": "dft", "energy_above_hull_meV_per_atom": 33, "magnetic_order": "none"}, "run_times": {"this_property": ["r²SCAN+rVV10 single point with band energies, 2 runs (8 atoms, 3×3×3 k-mesh): 15 s (bands at 18 k-points) and 47 s (bands at 46 k-points) on 4 vCPUs (Intel Xeon).", "r²SCAN+rVV10 single point with band energies, 4 runs (8 atoms, 3×3×3 k-mesh): from 10 s (bands at 112 k-points) to 53 s (bands at 320 k-points) on 16 vCPUs, summing to 1.9 min.", "BoltzTraP2, band interpolation and Boltzmann transport (8 atoms, 5 bands, 392 irreducible k-points): 6 s on 4 vCPUs (AMD EPYC).", "Together these used 35 vCPU-minutes."]}}